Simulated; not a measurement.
{"title": "Cd dissolved in Ti₃SiC₂", "series": ["Cd in conducting carbides, between the sites", "Cd in conducting carbides, on a metal's site", "Cd in conducting carbides, on a non-metal's site", "Guests in Ti₃SiC₂, between the sites", "Guests in Ti₃SiC₂, on the C site", "Guests in Ti₃SiC₂, on the Si site", "Guests in Ti₃SiC₂, on the Ti site"], "method": "Plane-wave PAW DFT in our DFT code, in a neutral periodic cell of the ideal crystal, of fixed size, at 0 K, with no zero-point energy or spin–orbit coupling. The learned potential PET-OMat-S 1.0 proposed starting structures, and gives none of the values. r²SCAN relaxed them with quicker settings: a 2×2×2 k-mesh, a smearing of 0.2 eV, coarser grids, larger cores for a host's late metals, and plane waves that fade out around 390 eV. r²SCAN's energies are single points at those structures, on a 6×6×4 mesh (interpolated from a coarser one) with that cutoff at 390 eV and a search for lower electronic and magnetic states, and are extrapolated from a smearing of 0.1 eV to none. PBEsol, RPBE and optB86b-vdW gave single points on the coarse mesh, with spin only where r²SCAN has moments and with those structures stretched to each one's own lattice, and take r²SCAN's correction for the mesh.", "definitions": "A solution energy is that of putting one guest atom in the crystal, and is positive where that costs energy. The guest comes from hexagonal close-packed Cd. A removed host atom joins its own pure element (hexagonal close-packed Ti; diamond-cubic Si; diamond), so energies for different sites aren't for one equilibrium. A relaxation volume is by how much the defect would swell the crystal at a fixed shape (which the bulk modulus also assumes), from the cell's pressure. The strain energy is roughly what that swelling would take off the solution energy, and hasn't been taken off.", "known_errors": "These solution energies haven't been checked against measurements. In tests, a final mesh 1.6 times as dense moved 9 solution energies by 0.03 eV on average (0.9% of their size, and 0.06 eV at most). Cells of twice the size moved 15 solution energies by 0.05 eV on average (1.4% of their size, and 0.19 eV at most). VASP in our DFT code's place moved 9 solution energies by 0.01 eV on average (0.3% of their size, and 0.03 eV at most).", "host": {"name": "Ti₃SiC₂", "structure": "layered MAX phase", "space_group": "P6_3/mmc (194)", "r²SCAN lattice constants, Å": [3.067, 3.067, 17.681], "r²SCAN bulk modulus, GPa": 193, "supercell": "192 sites, at least 12.27 Å from their images", "formation energy, eV per atom": {"r²SCAN": -0.97, "PBEsol": -0.93, "RPBE": -0.86, "optB86b-vdW": -0.93}, "r²SCAN mean Bader charges, e": {"Ti": 1.62, "Si": -1.04, "C": -1.92}}, "sites": {"on the Ti site": {"solution energy, eV": {"against pure Ti": {"r²SCAN": 4.57, "PBEsol": 4.66, "RPBE": 4.46, "optB86b-vdW": 4.59}}, "agreement": "r²SCAN, PBEsol, RPBE and optB86b-vdW put it from 4.46 to 4.66 eV, a spread of 4% of r²SCAN's value.", "in r²SCAN": {"guest's nearest atoms' distances, Å": {"C": [2.4, 2.4, 2.41], "Si": [2.75, 2.75, 2.76], "Ti": [3.1, 3.1, 3.1, 3.1, 3.11, 3.11]}, "guest's Bader charge, e": 0.52, "guest's Bader volume, Å³": 15.8, "guest's moment, μB": 0.0, "relaxation volume, Å³": 6.8, "those distances in the perfect crystal, Å": {"C": [2.09, 2.09, 2.09], "Si": [2.7, 2.7, 2.7]}, "guest's distance from the site, Å": 0.42, "largest move of a host atom, Å": 0.44, "strain energy of the fixed cell, eV": 0.01, "atoms around the guest (x y z from it, Å)": "C 0.00 -1.84 1.54; C 1.59 0.92 1.54; C -1.60 0.92 1.54; Si 0.00 2.18 -1.67; Si -1.89 -1.09 -1.67; Si 1.91 -1.10 -1.66; Ti 1.52 -2.66 0.45; Ti 3.06 0.02 0.45; Ti 1.54 2.65 0.45; Ti -1.53 -2.66 0.45; Ti -1.55 2.65 0.44; Ti -3.07 0.02 0.44; Ti 1.52 -0.88 2.79; Ti -1.53 -0.87 2.79; Ti -0.01 1.76 2.79", "each Wyckoff site's energy over the lowest, with the quicker settings, eV": [["2a", 2.28], ["4f", 0.0]]}}, "on the Si site": {"solution energy, eV": {"against pure Si": {"r²SCAN": 1.35, "PBEsol": 1.55, "RPBE": 1.42, "optB86b-vdW": 1.43}}, "agreement": "r²SCAN, PBEsol, RPBE and optB86b-vdW put it from 1.35 to 1.55 eV, a spread of 15% of r²SCAN's value.", "in r²SCAN": {"guest's nearest atoms' distances, Å": {"Ti": [2.77, 2.77, 2.77, 2.77, 2.77, 2.77], "Si": [3.02, 3.03, 3.03, 3.03, 3.04, 3.04]}, "guest's Bader charge, e": -0.7, "guest's Bader volume, Å³": 20.6, "guest's moment, μB": 0.0, "relaxation volume, Å³": 8.1, "those distances in the perfect crystal, Å": {"Ti": [2.7, 2.7, 2.7, 2.7, 2.7, 2.7], "Si": [3.07, 3.07, 3.07, 3.07, 3.07, 3.07]}, "guest's distance from the site, Å": 0.0, "largest move of a host atom, Å": 0.09, "strain energy of the fixed cell, eV": 0.02, "atoms around the guest (x y z from it, Å)": "Ti 1.56 0.90 -2.11; Ti 1.56 0.90 2.11; Ti -1.56 0.90 -2.11; Ti -1.56 0.90 2.11; Ti 0.00 -1.80 -2.11; Ti 0.00 -1.80 2.11; Si 1.57 2.58 0.00; Si -1.45 -2.66 0.00; Si 3.03 0.07 0.00; Si 1.46 -2.66 0.00; Si -1.59 2.59 0.00; Si -3.04 0.08 0.00"}}, "on the C site": {"solution energy, eV": {"against pure C": {"r²SCAN": 7.53, "PBEsol": 7.21, "RPBE": 7.15, "optB86b-vdW": 7.16}}, "agreement": "r²SCAN, PBEsol, RPBE and optB86b-vdW put it from 7.15 to 7.53 eV, a spread of 5% of r²SCAN's value.", "in r²SCAN": {"guest's nearest atoms' distances, Å": {"Ti": [2.41, 2.41, 2.41, 2.55, 2.55, 2.56], "C": [3.09, 3.1, 3.1, 3.1, 3.1, 3.1]}, "guest's Bader charge, e": -0.65, "guest's Bader volume, Å³": 18.4, "guest's moment, μB": 0.0, "relaxation volume, Å³": 19.0, "those distances in the perfect crystal, Å": {"Ti": [2.09, 2.09, 2.09, 2.19, 2.19, 2.19]}, "guest's distance from the site, Å": 0.3, "largest move of a host atom, Å": 0.47, "strain energy of the fixed cell, eV": 0.09, "atoms around the guest (x y z from it, Å)": "Ti 1.85 -1.07 -1.10; Ti -1.86 -1.07 -1.09; Ti 0.00 2.15 -1.09; Ti 1.66 0.96 1.68; Ti 0.00 -1.92 1.68; Ti -1.67 0.96 1.68; C 3.08 -0.01 0.28; C 1.55 -2.67 0.28; C 1.53 2.68 0.28; C -1.56 -2.67 0.28; C -1.54 2.68 0.28; C -3.09 -0.01 0.28; C 1.53 -0.89 2.86; C 0.00 1.78 2.86; C -1.54 -0.89 2.86; Si 1.56 0.91 -2.87; Si -0.01 -1.80 -2.87; Si -1.57 0.91 -2.87"}}, "added, as an interstitial": {"solution energy, eV": {"r²SCAN": 2.32, "PBEsol": 2.36, "RPBE": 2.4, "optB86b-vdW": 2.49}, "agreement": "r²SCAN, PBEsol, RPBE and optB86b-vdW put it from 2.32 to 2.49 eV, a spread of 7% of r²SCAN's value.", "in r²SCAN": {"form": "The guest is on a site of Si, 0.06 Å from its centre. Empty or shared site: Si (3.0 Å from the guest). An atom of Si (3.2 Å from the guest) lies off the sites, 2.35 Å from an atom of Si. An atom of Si (4.3 Å from the guest) lies off the sites, 2.32 Å from an atom of Si.", "guest's nearest atoms' distances, Å": {"Ti": [2.76, 2.76, 2.77, 2.77, 2.81, 2.81], "Si": [2.96, 3.01, 3.03, 3.07, 3.16, 3.16]}, "guest's Bader charge, e": -0.69, "guest's Bader volume, Å³": 21.2, "guest's moment, μB": 0.0, "relaxation volume, Å³": 17.1, "atoms around the guest (x y z from it, Å)": "Ti 0.05 -1.77 -2.12; Ti 0.05 -1.77 2.12; Ti -1.48 0.96 -2.13; Ti -1.48 0.96 2.13; Ti 1.60 0.93 2.12; Ti 1.60 0.93 -2.12; Si -1.30 -2.66 0.00; Si 3.01 0.09 0.00; Si 1.51 -2.63 0.00; Si 1.65 2.59 0.00; Si -2.90 1.23 0.00; Si -1.22 2.92 0.00", "strain energy of the fixed cell, eV": 0.08}}}, "run_times": ["r²SCAN relaxation of the perfect supercell, in our DFT code (192 atoms): 189 s on 16 vCPUs (AMD EPYC).", "r²SCAN single points at the full cutoff, on the fine mesh with a search for lower electronic states, and on the coarse mesh, in our DFT code (192 atoms): 1,131 s on 32 vCPUs (AMD EPYC).", "single points in PBEsol, RPBE, optB86b-vdW, in our DFT code (192 atoms): 349 s on 8 vCPUs (AMD EPYC).", "relaxations of a reference crystal or molecule in each functional, in our DFT code, 10 runs (2 to 12 atoms): 4 to 38 s each on 8 vCPUs (AMD EPYC, AMD EPYC 9755, Intel Xeon 6975P-C).", "a search for single sites' forms with the learned potential PET-OMat-S 1.0, which only proposes structures, 3 runs (192 atoms): 52 to 113 s each on 4 vCPUs (Intel Xeon).", "r²SCAN relaxations of one site, in our DFT code, 3 runs (192 atoms): 277 to 610 s each on 8 vCPUs (AMD EPYC 9755).", "r²SCAN single points at the full cutoff, on the fine mesh with a search for lower electronic states, and on the coarse mesh, in our DFT code, 7 runs (192 to 193 atoms): 55 to 65 s each on one H100.", "single points in PBEsol, RPBE, optB86b-vdW, in our DFT code, 4 runs (192 to 193 atoms): 13 to 35 s each on one H100.", "a search for forms and paths with the learned potential PET-OMat-S 1.0, which only proposes structures, 2 runs (193 atoms): 4,607 to 5,070 s each on 8 vCPUs (AMD EPYC).", "a stretch of the search for the lowest path, which is many r²SCAN relaxations and elastic bands, in our DFT code (193 atoms): 1,747 s on one H100."]}